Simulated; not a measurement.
{"formula": "Y5Mo2C7", "space_group": "Cmmm", "property": "orbital make-up of the electronic states", "method": {"name": "r²SCAN, with Löwdin's projections of the states", "program": "our DFT code", "known_error": "In our tests on 61 crystals, our DFT code and VASP agreed within 0.05 eV on a centre and 1 point on a share nine times in ten, but another choice of orbitals often changes a share by 10 to 60% of itself, and typically moves a centre by 0.1 eV, or by 0.3 for an early metal's d and 0.7 for a metal's p."}, "notes": ["Our DFT code projects the states on free atoms' orbitals, made orthogonal by Löwdin's method, and our own script averages over energy, so counts and shares are approximate.", "A shell's centre is the mean energy of the middle 80% of its filled states, over all its element's atoms, and its marks are the means around their 10% and 90% points. Its count includes its share of the bonds, so a formally empty shell has one too.", "Energies are from the Fermi level, and states are counted down to −17 eV. A shell may have gaps between its marks, so its centre is a mean and needn't be a level. Weight in a distant band can pull a mark far out, and the centre too.", "Densities of states are of both spins, and are converged to about 5%, except beside narrow peaks and in dips. Those at the Fermi level are averaged over about 0.1 eV, so beside a steep edge they take in its tail.", "The rest of the states lies in shells that aren't named, such as most elements' outer s, or in no orbital, as between the atoms. Most metals' empty p shells aren't projected on, so their neighbours' counts and shares take in part of that weight.", "The d shell of Y is wide enough to take in part of the neighbours' states, so its weight in the filled states and at the Fermi level can be too high."], "values": {"filled_shells": {"Y 4d": {"electrons_per_atom": 2.0, "centre_eV": -2.88, "lower_mark_eV": -8.9, "upper_mark_eV": -0.5}, "Mo 4d": {"electrons_per_atom": 4.9, "centre_eV": -2.77, "lower_mark_eV": -6.8, "upper_mark_eV": -0.5}, "C 2p": {"electrons_per_atom": 3.2, "centre_eV": -3.6, "lower_mark_eV": -7.8, "upper_mark_eV": -1.5}}, "states_at_the_fermi_level_per_eV_per_atom": 0.24, "mean_states_per_eV_per_atom_in_ranges_from_the_fermi_level": {"−1.5 to 0 eV": 0.41, "−0.3 to 0 eV": 0.31, "0 to 0.3 eV": 0.21, "0 to 1.5 eV": 0.28}, "shares_at_the_fermi_level_percent": {"Mo 4d": 43, "Y 4d": 35, "C 2p": 14, "the rest": 8}, "states_at_the_fermi_level_per_eV_per_atom_of_its_element": {"Y 4d": 0.24, "Mo 4d": 0.73, "C 2p": 0.069}}, "structure": {"cell": {"a": 8.064, "b": 14.784, "c": 3.431}, "sites": [["Y", "2a", 0, 0, 0], ["Y", "8q", 0.2031, 0.3707, 0.5], ["Mo", "4i", 0, 0.2123, 0], ["C", "2b", 0.5, 0, 0], ["C", "4e", 0.25, 0.25, 0], ["C", "4g", 0.3331, 0, 0], ["C", "4j", 0, 0.125, 0.5]], "relaxed_in": "r²SCAN", "starting_structure": "a guess, made by putting other elements into another crystal's structure, and relaxing or resizing it with learned potentials"}, "ground_state": {"method": "r²SCAN", "program": "our DFT code", "energy_above_hull_meV_per_atom": 0, "magnetic_order": "none"}, "notes_on_the_results": {"notes": ["Within 1.5 eV of the Fermi level the density of states, per eV and atom and averaged over about 0.1 eV, is highest (0.72) at −0.75 eV. It stays above half of that from −0.97 to −0.43 eV. Within 1.5 eV of the Fermi level it is lowest (0.20) at +0.10 eV."]}, "run_times": {"this_property": ["Our DFT code, r²SCAN single point with density of states (14 atoms, 250 k-points, 1,900-point k-mesh for the density of states): 32 s on 16 vCPUs (AMD EPYC)."]}}